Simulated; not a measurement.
{"material": "P6₂22 NbSi₂(10-10) on P-4m2 AlInP₂(112) [zincblende (110)]", "family": "metals on semiconductors and insulators", "design": {"substrate": "AlInP2", "film": "NbSi2", "fit": 1}, "method": "One abrupt interface between two stoichiometric slabs in vacuum, at 0 K, with the film strained to the substrate. Indices are on the axes of each space group's standard setting. Each crystal was relaxed beforehand in r²SCAN+rVV10 in VASP. The learned potential PET-MAD ranked its faces and endings, and with D3 chose the arrangement, and but for magnetic metals and some other magnets set the film's thinning and inner displacements and each slab's far face, which DFT holds as they are. r²SCAN+rVV10 in our DFT code (PAW, 480 eV, dipole correction) relaxed up to 6 Å on each side of the interface, and the same atoms of each slab alone, for up to three pairs of endings. The values are those of the pair with the highest work of separation less the cost of its two cuts, which is the potential's less what the bare slabs gain in DFT. Band edges are those of the unstrained bulk crystals in HSE06, plus any spin–orbit shift from r²SCAN in VASP, lined up by the atoms' potentials in each slab's middle, and followed to the interface along any field there.", "check_against_measurements": {"summary": "The barriers were compared with published measurements on 249 pairs, whatever face was measured and with a pair's two barriers related by its measured gap, and were 0.45 eV off for electrons and 0.53 for holes (root mean square), with the largest misses on wide gaps. Their differences between two substrates under one metal beat predicting none, though for electrons only narrowly without the gaps of over 5 eV, but those between two metals on one substrate didn't: they were 0.44 eV off against 0.38, though 70% of those measured at 0.2 eV or more had the right sign. The works were compared with those of 62 pairs, mostly from liquid drops on ceramics or glass and then raised by 28% (the median by which the solid metals' calculated surface energies exceed their liquids' measured surface tensions), and were 0.76 J/m² too high on average, most of all on nitrides, SiC and diamond, and their differences were worse than predicting none (1.04 against 0.54 J/m²). The dipole is unchecked. Where two metals' barriers were calculated to differ by 0.65 eV or more, the measured difference was typically a third of that, so a ranking of metals is the calculation's, and may not hold in real contacts. The 25 electron barriers that were calculated at 0.6 eV or less, with 1.5 eV or more for holes, were 0.5 eV too low on average. About a fifth of the library was added after this comparison: most of its magnets, ordered alloys and semimetals, every crystal of over 24 atoms, and those with Pr, Nd or a noble gas. Eleven electron barriers with those metals, seven of them Cr's, were then 0.77 eV off, or 0.43 without Cr on BN, which was 2.2 eV too low. Three more were stopped unfinished.", "properties": {"electron barrier": {"bar": "missed, with an error in a change of substrate of 0.63 eV, against a bar of 0.40 and 1.31 for predicting no change", "least_change_taken_as_resolved": "0.65 eV"}, "hole barrier": {"bar": "missed, with an error in a change of substrate of 0.80 eV, against a bar of 0.40 and 1.71 for predicting no change", "least_change_taken_as_resolved": "0.8 eV"}}, "failed": {"a barrier's change between two metals on one substrate": "an error of 0.44 eV, against a bar of 0.40 and 0.38 for predicting no change", "work of separation": "an error in a change of 1.04 J/m², against a bar of 0.45 and 0.54 for predicting no change"}}, "known_limit": "Against measurements of liquid metals on crystals with a gap, this method's works of separation did worse than predicting no change. They are those of ideal, clean faces, and can be many times the measured ones, above all on diamond, SiC and nitrides.", "warnings": ["AlInP₂ is a small ordered cell, which stands for a crystal whose mixed atoms are usually disordered. Its gap and band edges may differ from a random one's by a few tenths of an eV.", "Nothing tests how far the two crystals would react in time, or whether this interface could be grown. Other faces, endings or oxygen contents can give very different values."], "substrate": {"formula": "AlInP2", "space_group": "P-4m2", "lattice_lengths_A": [4.0, 4.0, 5.688], "face": "(112)", "cells_in_the_ending": 1, "outer_planes_before_relaxing": "AlInP₂, AlInP₂ at 2.1 Å", "on_the_relaxed_bare_face": "each element's outermost atom lies at a depth of 0.0 Å for P, 0.7 Å for In and 0.7 Å for Al", "hse06_gap_eV": 2.19, "r2scan_rvv10_gap_without_spin_orbit_coupling_eV": 1.84, "spin_orbit_coupling_included": true, "bare_ionisation_energy_eV": 5.84, "bare_electron_affinity_eV": 3.65}, "film": {"formula": "NbSi2", "space_group": "P6_222", "lattice_lengths_A": [4.785, 4.785, 6.576], "face": "(10-10)", "cells_in_the_ending": 1, "outer_planes_before_relaxing": "Nb, Si₂ at 0.7 Å, Si at 1.3 Å, Nb₂ at 2.1 Å", "on_the_relaxed_bare_face": "each element's outermost atom lies at a depth of 0.0 Å for Nb and 0.5 Å for Si", "note": "The lattice lengths are the unstrained crystal's, and the bare levels the strained film's.", "bare_work_function_eV": 3.58}, "fit": "3 cells of NbSi₂(10-10) on 2 of AlInP₂(112), with [1-21-3] along [11-1], in 90.7 Å² and 153 atoms; the film is strained by −0.5% and −3.4% in the plane and +0.8% along its normal", "values": {"electron_barrier_eV": 1.11, "hole_barrier_eV": 1.08, "work_of_separation_J_per_m2": 1.9, "shortest_distance_across_A": 2.31, "interface_dipole_eV": -1.19}, "standard_errors": {}, "definitions": {"electron_barrier_eV": "The substrate's conduction edge less the Fermi level.", "hole_barrier_eV": "The Fermi level less the substrate's valence edge.", "work_of_separation_J_per_m2": "The energy to part the interface into two relaxed slabs, with the film still strained.", "shortest_distance_across_A": "The shortest distance between an atom of the substrate and one of the film.", "interface_dipole_eV": "How far joining raises the film's levels against the substrate's, from where a common vacuum level puts them."}, "search": ["the learned potential PET-MAD, with D3's dispersion, relaxed 48 placings of 3 pairs of endings, and has a work of separation of 2.04 J/m² for this one", "AlInP₂ ends, before relaxing and in one cell of its face, in AlInP₂, AlInP₂ at 2.1 Å", "NbSi₂ ends, before relaxing and in one cell of its face, in Nb, Si₂ at 0.7 Å, Si at 1.3 Å, Nb₂ at 2.1 Å", "AlInP₂'s indices are on its ordered cell's axes, and its (112) is the (110) face of its parent zincblende", "NbSi₂ is chiral, and the search may have laid it in either hand"], "other_endings": ["in the same DFT with NbSi₂ ending in Si₂, Si at 0.7 Å, Nb₂ at 1.4 Å, Si at 2.2 Å, which ranks 0.48 J/m² behind: electron barrier 1.20 eV, hole barrier 0.98 eV, dipole −0.31 eV and work of separation 1.44 J/m², with a bare work function of 4.55 eV for NbSi₂ and Si–P nearest across (its joined cell's furthest atom, of In, moved 0.52 Å)", "in the same DFT with NbSi₂ ending in Si₂, Nb at 0.7 Å, Si₂ at 1.3 Å, Si at 2.0 Å, which ranks 0.54 J/m² behind: electron barrier 0.85 eV, hole barrier 1.34 eV, dipole +0.24 eV and work of separation 1.57 J/m², with a bare work function of 4.75 eV for NbSi₂ and Si–P nearest across (its joined cell's furthest atom, of Al, moved 0.94 Å)"], "bonding": "shortest distance across 2.31 Å (Si–P, the film's atom first); contacts within 1.17 times their covalent radii and 0.7 Å of both atoms' shortest: Si–P 2.2 per nm² at 2.31–2.32 Å, Nb–P 4.4 per nm² at 2.46–2.73 Å, Si–Al 1.1 per nm² at 2.63 Å, Si–In 2.2 per nm² at 2.65–2.91 Å, Nb–Al 2.2 per nm² at 2.84–2.85 Å, Nb–In 3.3 per nm² at 2.94–3.10 Å", "structure": {"cell_A": [[0.0, 8.022, 0.0], [-11.313, 0.0, 0.0], [0.0, 0.0, 43.2]], "symbols": "P In Al P P In Al P P In Al P P In Al P P In Al P P In Al P P In Al P P In Al P P In Al P P In Al P P In Al P P In Al P P In Al P P In Al P P In Al P P In Al P P In Al P P In Al P Si Si Si Nb Nb Si Si Si Nb Si Si Si Nb Nb Si Si Si Nb Si Si Si Nb Nb Si Si Si Nb Si Si Si Nb Nb Si Si Si Nb Si Si Si Nb Nb Si Si Si Nb Si Si Si Nb Nb Si Si Si Nb Si Si Si Nb Nb Si Si Si Nb Si Si Si Nb Nb Si Si Si Nb Si Si Si Nb Nb Si Si Si Nb", "substrate_atoms": 72, "positions_from_the_learned_potential_A": [[-1.48, 5.84, 6.82], [-6.05, 7.99, 7.5], [-0.42, 3.91, 7.55], [-1.68, 2.04, 6.99], [-4.26, 3.85, 9.02], [-2.83, 5.94, 9.0], [-2.84, 1.95, 9.05], [-4.23, 0.02, 9.22], [-1.43, 1.86, 11.0], [-5.68, 3.96, 11.14], [-5.67, 7.96, 11.13], [-1.46, 6.05, 11.17], [-4.24, 7.88, 13.02], [-2.83, 1.95, 13.11], [-2.83, 5.96, 13.11], [-4.24, 4.05, 13.2], [-1.41, 5.88, 15.03], [-5.66, 7.98, 15.12], [-5.66, 3.97, 15.12], [-1.41, 2.05, 15.21], [-4.24, 3.89, 17.03], [-2.83, 5.98, 17.12], [-2.83, 1.97, 17.12], [-4.24, 0.06, 17.21], [-1.42, 1.87, 19.03], [-5.7, 3.96, 19.12], [-5.71, 8.02, 19.09], [-1.33, 6.05, 19.16], [-4.24, 7.88, 20.94], [-2.94, 2.03, 21.05], [-2.85, 5.96, 20.94], [-4.33, 4.1, 21.25], [-1.74, 5.98, 22.98], [-4.92, 7.27, 23.27], [-5.51, 3.97, 23.43], [-1.32, 2.33, 22.97], [-7.13, 5.84, 6.82], [-0.39, 7.99, 7.5], [-6.08, 3.91, 7.55], [-7.33, 2.04, 6.99], [-9.92, 3.85, 9.02], [-8.49, 5.94, 9.0], [-8.5, 1.95, 9.05], [-9.89, 0.02, 9.22], [-7.09, 1.86, 11.0], [-0.03, 3.96, 11.14], [-0.02, 7.96, 11.13], [-7.11, 6.05, 11.17], [-9.9, 7.88, 13.02], [-8.48, 1.95, 13.11], [-8.48, 5.96, 13.11], [-9.9, 4.05, 13.2], [-7.07, 5.88, 15.03], [-0.0, 7.98, 15.12], [-0.0, 3.97, 15.12], [-7.07, 2.05, 15.21], [-9.9, 3.89, 17.03], [-8.48, 5.98, 17.12], [-8.48, 1.97, 17.12], [-9.9, 0.06, 17.21], [-7.14, 1.89, 19.1], [-11.27, 3.93, 19.13], [-11.28, 8.0, 19.14], [-7.07, 6.09, 19.24], [-9.88, 7.92, 21.09], [-8.41, 1.98, 21.35], [-8.48, 6.01, 21.15], [-9.81, 4.1, 21.19], [-7.25, 5.78, 23.19], [-0.19, 8.0, 23.01], [-0.05, 4.36, 22.92], [-6.67, 1.79, 23.26], [-11.12, 0.14, 36.38], [-11.03, 4.83, 36.38], [-11.08, 2.48, 35.89], [-1.95, 1.31, 35.17], [-8.9, 3.65, 35.17], [-1.66, 3.82, 34.57], [-10.82, 4.98, 33.74], [-0.03, 8.0, 33.74], [-11.08, 2.48, 33.11], [-2.0, 1.4, 32.46], [-8.86, 3.56, 32.46], [-9.2, 1.14, 31.82], [-0.09, 0.02, 31.04], [-10.76, 4.94, 31.04], [-11.08, 2.48, 30.3], [-8.92, 3.62, 29.62], [-1.93, 1.34, 29.62], [-1.66, 3.82, 28.98], [-0.11, 0.05, 28.34], [-10.73, 4.89, 28.32], [-11.07, 2.47, 27.7], [-1.96, 1.37, 26.95], [-8.89, 3.6, 26.92], [-1.66, 3.81, 26.14], [-10.75, 4.81, 25.44], [-0.02, 0.0, 25.64], [-11.2, 2.38, 24.93], [-3.58, 2.81, 36.38], [-3.49, 7.5, 36.38], [-3.54, 5.16, 35.89], [-5.72, 3.98, 35.17], [-1.35, 6.33, 35.17], [-5.43, 6.49, 34.57], [-3.28, 7.65, 33.74], [-3.8, 2.65, 33.74], [-3.54, 5.16, 33.11], [-5.77, 4.07, 32.46], [-1.31, 6.23, 32.46], [-1.66, 3.82, 31.82], [-3.86, 2.69, 31.04], [-3.22, 7.62, 31.04], [-3.55, 5.16, 30.29], [-1.38, 6.3, 29.62], [-5.71, 4.01, 29.6], [-5.43, 6.5, 28.97], [-3.89, 2.76, 28.29], [-3.19, 7.58, 28.32], [-3.56, 5.16, 27.64], [-5.77, 4.05, 26.88], [-1.33, 6.26, 26.95], [-5.42, 6.5, 26.1], [-3.24, 7.6, 25.64], [-3.86, 2.82, 25.45], [-3.42, 5.25, 24.85], [-7.35, 5.49, 36.38], [-7.26, 2.15, 36.38], [-7.31, 7.83, 35.89], [-9.49, 6.66, 35.17], [-5.13, 0.98, 35.17], [-9.2, 1.14, 34.57], [-7.05, 2.31, 33.74], [-7.57, 5.33, 33.74], [-7.31, 7.83, 33.11], [-9.54, 6.75, 32.46], [-5.08, 0.89, 32.46], [-5.43, 6.49, 31.82], [-7.63, 5.37, 31.04], [-6.99, 2.27, 31.04], [-7.3, 7.83, 30.29], [-5.15, 0.96, 29.59], [-9.47, 6.68, 29.61], [-9.19, 1.14, 28.99], [-7.66, 5.4, 28.32], [-6.97, 2.24, 28.31], [-7.31, 7.83, 27.65], [-9.5, 6.66, 26.9], [-5.12, 0.98, 26.88], [-9.2, 1.13, 26.08], [-7.08, 2.29, 25.48], [-7.68, 5.39, 25.44], [-7.31, 7.85, 24.9]], "relaxed_positions_A": [[-1.48, 5.84, 6.82], [-6.05, 7.99, 7.5], [-0.42, 3.91, 7.55], [-1.68, 2.04, 6.99], [-4.26, 3.85, 9.02], [-2.83, 5.94, 9.0], [-2.84, 1.95, 9.05], [-4.23, 0.02, 9.22], [-1.43, 1.86, 11.0], [-5.68, 3.96, 11.14], [-5.67, 7.96, 11.13], [-1.46, 6.05, 11.17], [-4.24, 7.88, 13.02], [-2.83, 1.95, 13.11], [-2.83, 5.96, 13.11], [-4.24, 4.05, 13.2], [-1.41, 5.88, 15.03], [-5.66, 7.98, 15.12], [-5.66, 3.97, 15.12], [-1.41, 2.05, 15.21], [-4.24, 3.89, 17.03], [-2.83, 5.98, 17.12], [-2.83, 1.97, 17.12], [-4.24, 0.06, 17.21], [-1.41, 1.86, 19.03], [-5.7, 3.96, 19.12], [-5.71, 8.01, 19.1], [-1.33, 6.04, 19.16], [-4.24, 7.89, 20.94], [-2.89, 2.02, 21.08], [-2.85, 5.97, 20.96], [-4.3, 4.09, 21.21], [-1.73, 6.0, 23.01], [-4.96, 7.31, 23.28], [-5.45, 4.0, 23.37], [-1.4, 2.37, 23.11], [-7.13, 5.84, 6.82], [-0.39, 7.99, 7.5], [-6.08, 3.91, 7.55], [-7.33, 2.04, 6.99], [-9.92, 3.85, 9.02], [-8.49, 5.94, 9.0], [-8.5, 1.95, 9.05], [-9.89, 0.02, 9.22], [-7.09, 1.86, 11.0], [-0.03, 3.96, 11.14], [-0.02, 7.96, 11.13], [-7.11, 6.05, 11.17], [-9.9, 7.88, 13.02], [-8.48, 1.95, 13.11], [-8.48, 5.96, 13.11], [-9.9, 4.05, 13.2], [-7.07, 5.88, 15.03], [0.0, 7.98, 15.12], [0.0, 3.97, 15.12], [-7.07, 2.05, 15.21], [-9.9, 3.89, 17.03], [-8.48, 5.98, 17.12], [-8.48, 1.97, 17.12], [-9.9, 0.06, 17.21], [-7.14, 1.88, 19.09], [-11.27, 3.92, 19.14], [-11.28, 7.99, 19.14], [-7.08, 6.09, 19.24], [-9.91, 7.91, 21.1], [-8.39, 1.93, 21.34], [-8.5, 6.0, 21.17], [-9.81, 4.06, 21.22], [-7.24, 5.76, 23.2], [-0.22, 8.06, 23.03], [-0.09, 4.36, 22.94], [-6.64, 1.79, 23.27], [-11.12, 0.15, 36.43], [-11.03, 4.84, 36.43], [-11.08, 2.49, 35.94], [-1.95, 1.32, 35.22], [-8.9, 3.66, 35.23], [-1.66, 3.83, 34.63], [-10.82, 4.99, 33.8], [-0.03, 8.01, 33.79], [-11.09, 2.49, 33.16], [-2.0, 1.41, 32.51], [-8.86, 3.57, 32.52], [-9.2, 1.15, 31.87], [-0.1, 0.03, 31.09], [-10.76, 4.95, 31.09], [-11.09, 2.49, 30.36], [-8.92, 3.63, 29.65], [-1.94, 1.34, 29.65], [-1.66, 3.83, 29.01], [-0.12, 0.06, 28.37], [-10.74, 4.9, 28.36], [-11.08, 2.48, 27.74], [-1.95, 1.36, 26.95], [-8.89, 3.61, 26.94], [-1.65, 3.8, 26.17], [-10.7, 4.84, 25.43], [-0.02, 0.03, 25.67], [-11.12, 2.41, 24.98], [-3.58, 2.82, 36.43], [-3.49, 7.51, 36.43], [-3.54, 5.16, 35.94], [-5.72, 3.99, 35.22], [-1.36, 6.33, 35.23], [-5.43, 6.5, 34.63], [-3.28, 7.66, 33.8], [-3.8, 2.66, 33.79], [-3.54, 5.16, 33.16], [-5.77, 4.08, 32.51], [-1.32, 6.24, 32.52], [-1.66, 3.83, 31.87], [-3.87, 2.7, 31.09], [-3.22, 7.62, 31.09], [-3.55, 5.16, 30.35], [-1.38, 6.31, 29.65], [-5.72, 4.02, 29.64], [-5.43, 6.51, 29.03], [-3.9, 2.76, 28.33], [-3.2, 7.58, 28.35], [-3.57, 5.16, 27.69], [-5.78, 4.06, 26.94], [-1.35, 6.27, 26.96], [-5.44, 6.5, 26.12], [-3.28, 7.61, 25.64], [-3.88, 2.86, 25.47], [-3.42, 5.26, 24.9], [-7.35, 5.5, 36.43], [-7.26, 2.16, 36.43], [-7.31, 7.84, 35.94], [-9.49, 6.66, 35.22], [-5.13, 0.99, 35.23], [-9.2, 1.15, 34.63], [-7.05, 2.31, 33.8], [-7.57, 5.34, 33.79], [-7.32, 7.84, 33.16], [-9.54, 6.76, 32.51], [-5.09, 0.89, 32.52], [-5.43, 6.5, 31.87], [-7.64, 5.38, 31.09], [-6.99, 2.28, 31.09], [-7.31, 7.84, 30.36], [-5.14, 0.97, 29.64], [-9.47, 6.68, 29.65], [-9.19, 1.15, 29.03], [-7.67, 5.41, 28.35], [-6.96, 2.24, 28.35], [-7.3, 7.84, 27.7], [-9.51, 6.68, 26.92], [-5.11, 0.98, 26.91], [-9.18, 1.15, 26.19], [-7.01, 2.27, 25.51], [-7.73, 5.4, 25.43], [-7.32, 7.85, 24.94]], "largest_force_eV_per_A": 0.023}, "run_times": ["structure search with the learned potential PET-MAD and D3 (153 atoms): 448 s on 16 vCPUs (AMD EPYC).", "r²SCAN+rVV10 potentials and edges of a bulk crystal in our DFT code (4 atoms): 5 s on 16 vCPUs (AMD EPYC).", "HSE06 band edges of a bulk crystal in our DFT code (4 atoms): 7 s on 16 vCPUs (AMD EPYC).", "r²SCAN+rVV10 relaxation of a slab in our DFT code, 7 runs (72 to 153 atoms): 57 to 654 s each on 16 vCPUs (Intel Xeon).", "r²SCAN+rVV10 single point of a slab in our DFT code, 7 runs (72 to 153 atoms): 61 to 444 s each on 16 vCPUs (Intel Xeon)."]}